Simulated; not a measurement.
{"material": "amorphous Si₆₃Al₃₇ oxynitride with 10% N", "family": "silicate, aluminate and oxynitride glasses", "design": {"Al": 37, "Mg": 0, "Sr": 0, "La": 0, "Y": 0, "Sc": 0, "Ta": 0, "Ti": 0, "nitrogen": 10}, "nominal_atomic_percent": {"Si": 23.09, "Al": 13.56, "O": 57.02, "N": 6.33}, "method": "One small cell of this glass, which a learned potential quenched from the melt. r²SCAN in the DFT code relaxed the atoms without spin, in a cell whose volume the potential had set, and HSE06 was run on the result. A gap lies between a cell's highest filled and lowest empty levels at Γ, so tail and defect states count. The formation energy is from the elements' crystals and O₂ and N₂ molecules, with no correction. The quench is many orders of magnitude faster than any real melt's, and the glass has no hydrogen or pores, so a deposited film may be denser or lighter. This composition may crystallise, unmix or lose nitrogen when it is really melted.", "check_against_measurements": "None of these values has been checked against measurements.", "atoms_in_the_cell": {"Al": 11, "N": 5, "O": 47, "Si": 19}, "shows_crystalline_order": false, "formation_energy_ev_per_atom": -2.748, "r2scan_gap_ev": 3.917, "hse06_gap_ev": 4.928, "relaxation": {"converged": true, "steps": 10, "energy_change_ev": -0.077, "largest_force_left_ev_per_angstrom": 0.026}, "structure_from_the_learned_potential": {"cubic_cell_side_angstrom": 10.282, "positions_angstrom": {"Al": [[2.57, 7.377, 4.993], [5.344, 2.521, 3.313], [9.496, 1.73, 10.249], [2.447, 1.778, 6.693], [8.956, 4.074, 5.084], [8.879, 6.672, 2.192], [9.449, 9.026, 0.117], [0.327, 2.7, 2.729], [7.942, 2.799, 2.097], [2.037, 3.764, 0.18], [4.292, 1.73, 9.311]], "N": [[4.911, 3.3, 4.983], [7.113, 9.648, 7.736], [3.284, 0.575, 0.19], [4.797, 6.568, 1.189], [7.071, 6.686, 7.822]], "O": [[7.033, 9.663, 4.726], [2.288, 5.381, 0.822], [6.535, 1.508, 6.188], [1.405, 3.227, 3.955], [8.975, 0.376, 6.155], [0.924, 7.547, 4.578], [9.149, 8.215, 1.566], [5.131, 5.704, 3.643], [4.175, 1.878, 7.411], [2.749, 0.659, 5.417], [3.385, 6.624, 9.1], [0.65, 10.023, 0.02], [2.475, 0.415, 2.806], [0.258, 5.091, 5.28], [6.036, 1.355, 9.351], [2.646, 7.29, 6.677], [3.479, 8.619, 4.223], [8.22, 3.248, 0.296], [6.038, 3.835, 7.469], [2.566, 8.163, 0.737], [9.121, 5.307, 8.808], [9.011, 3.469, 3.416], [2.88, 5.408, 4.762], [4.174, 2.367, 2.092], [4.838, 8.299, 7.752], [4.864, 0.522, 3.867], [9.48, 2.889, 6.192], [8.322, 0.181, 10.239], [0.931, 1.307, 7.451], [8.75, 1.607, 8.448], [6.846, 1.459, 2.876], [9.49, 1.745, 1.761], [6.347, 3.933, 2.292], [3.39, 3.16, 9.638], [8.918, 6.483, 3.928], [9.224, 7.968, 9.032], [1.697, 2.55, 1.506], [0.295, 3.397, 9.895], [7.047, 6.568, 1.881], [2.494, 9.092, 8.593], [6.124, 9.064, 2.219], [7.64, 4.941, 5.773], [6.386, 8.303, 9.964], [9.481, 6.977, 6.617], [2.236, 3.5, 6.416], [9.477, 5.329, 1.221], [5.11, 5.813, 6.181]], "Si": [[3.311, 7.815, 8.0], [6.524, 5.319, 6.867], [6.339, 8.183, 8.294], [5.402, 2.635, 6.529], [6.315, 10.206, 3.367], [6.041, 7.791, 1.175], [2.235, 9.552, 10.138], [4.531, 4.967, 4.937], [5.758, 5.488, 2.196], [2.957, 1.447, 1.621], [8.797, 6.76, 8.085], [3.31, 10.207, 4.129], [3.204, 6.656, 0.443], [9.699, 1.563, 7.024], [9.309, 4.456, 10.173], [1.693, 4.242, 5.136], [7.383, 0.602, 8.942], [7.372, 0.094, 6.173], [9.98, 6.701, 5.104]]}}, "structure_relaxed_by_dft": {"cubic_cell_side_angstrom": 10.282, "positions_angstrom": {"Al": [[2.543, 7.4, 5.014], [5.339, 2.516, 3.313], [9.598, 1.638, 10.256], [2.451, 1.774, 6.695], [8.951, 4.051, 5.101], [8.893, 6.67, 2.184], [9.451, 8.997, 0.122], [0.338, 2.709, 2.733], [7.96, 2.788, 2.08], [2.054, 3.788, 0.171], [4.304, 1.763, 9.314]], "N": [[4.924, 3.294, 4.989], [7.124, 9.644, 7.742], [3.268, 0.606, 0.177], [4.77, 6.599, 1.202], [7.069, 6.67, 7.827]], "O": [[7.03, 9.668, 4.725], [2.271, 5.411, 0.811], [6.554, 1.508, 6.212], [1.41, 3.237, 3.96], [8.982, 0.364, 6.144], [0.904, 7.547, 4.571], [9.199, 8.22, 1.597], [5.083, 5.674, 3.624], [4.176, 1.863, 7.413], [2.735, 0.659, 5.41], [3.414, 6.676, 9.121], [0.613, 10.097, 10.262], [2.489, 0.438, 2.8], [0.25, 5.082, 5.299], [6.053, 1.357, 9.354], [2.629, 7.309, 6.697], [3.461, 8.62, 4.219], [8.22, 3.22, 0.293], [6.024, 3.832, 7.475], [2.49, 8.19, 0.725], [9.126, 5.259, 8.778], [9.009, 3.447, 3.425], [2.867, 5.414, 4.789], [4.197, 2.395, 2.059], [4.844, 8.325, 7.723], [4.858, 0.535, 3.85], [9.487, 2.874, 6.209], [8.31, 0.146, 10.26], [0.944, 1.288, 7.462], [8.781, 1.56, 8.454], [6.848, 1.465, 2.879], [9.514, 1.74, 1.766], [6.361, 3.951, 2.286], [3.415, 3.205, 9.626], [8.92, 6.457, 3.919], [9.234, 7.913, 9.059], [1.713, 2.57, 1.506], [0.309, 3.376, 9.901], [7.039, 6.579, 1.878], [2.495, 9.121, 8.584], [6.134, 9.079, 2.212], [7.63, 4.92, 5.78], [6.358, 8.3, 9.959], [9.473, 6.985, 6.616], [2.23, 3.492, 6.429], [9.459, 5.332, 1.183], [5.107, 5.805, 6.171]], "Si": [[3.316, 7.841, 8.003], [6.512, 5.313, 6.867], [6.336, 8.178, 8.285], [5.404, 2.627, 6.541], [6.31, 10.214, 3.367], [6.034, 7.799, 1.176], [2.217, 9.59, 10.119], [4.512, 4.954, 4.941], [5.753, 5.498, 2.187], [2.968, 1.468, 1.62], [8.805, 6.727, 8.088], [3.297, 10.211, 4.126], [3.171, 6.696, 0.446], [9.713, 1.54, 7.02], [9.3, 4.414, 10.156], [1.682, 4.239, 5.159], [7.398, 0.593, 8.958], [7.384, 0.09, 6.174], [9.975, 6.688, 5.106]]}}, "run_times": ["a learned potential's quench at 7 K/ps in LAMMPS, 4 melts to a run, 4 runs (401 atoms): 5,057 to 5,451 s each on 4 vCPUs (AMD EPYC).", "a learned potential's quench of 6 small cells in LAMMPS (79 atoms): 292 s on 4 vCPUs (AMD EPYC).", "r²SCAN relaxation, 6 runs (79 to 82 atoms): 26 to 85 s each on 16 vCPUs (AMD EPYC).", "r²SCAN single point, 6 runs (79 to 82 atoms): 5 to 9 s each on 16 vCPUs (AMD EPYC, Intel Xeon).", "HSE06 single point, 6 runs (79 to 82 atoms): 13 to 28 s each on 16 vCPUs (AMD EPYC)."]}